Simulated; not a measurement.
{"formula": "Zr6AuGa", "space_group": "Pm-3", "property": "orbital make-up of the electronic states", "method": {"name": "r²SCAN, with Löwdin's projections of the states", "program": "our DFT code", "known_error": "In our tests on 61 crystals, our DFT code and VASP agreed within 0.05 eV on a centre and 1 point on a share nine times in ten, but another choice of orbitals often changes a share by 10 to 60% of itself, and typically moves a centre by 0.1 eV, or by 0.3 for an early metal's d and 0.7 for a metal's p."}, "notes": ["Our DFT code projects the states on free atoms' orbitals, made orthogonal by Löwdin's method, and our own script averages over energy, so counts and shares are approximate.", "A shell's centre is the mean energy of the middle 80% of its filled states, over all its element's atoms, and its marks are the means around their 10% and 90% points. Its count includes its share of the bonds, so a formally empty shell has one too.", "Energies are from the Fermi level, and states are counted down to −12 eV, or −17 for Zr 4d, Ga 4s and Ga 4p. A shell may have gaps between its marks, so its centre is a mean and needn't be a level. Weight in a distant band can pull a mark far out, and the centre too.", "Densities of states are of both spins, and are converged to about 5%, except beside narrow peaks and in dips. Those at the Fermi level are averaged over about 0.1 eV, so beside a steep edge they take in its tail.", "The rest of the states lies in shells that aren't named, such as most elements' outer s, or in no orbital, as between the atoms. Most metals' empty p shells aren't projected on, so their neighbours' counts and shares take in part of that weight.", "These states are calculated without spin–orbit coupling, which would split Au 5d."], "structure": {"cell": {"a": 5.494}, "sites": [["Zr", "6f", 0.2486, 0, 0.5], ["Au", "1a", 0, 0, 0], ["Ga", "1b", 0.5, 0.5, 0.5]], "relaxed_in": "r²SCAN", "starting_structure": "a guess, made by putting other elements into a known structure and scaling its cell"}, "values": {"filled_shells": {"Zr 4d": {"electrons_per_atom": 3.1, "centre_eV": -1.27, "lower_mark_eV": -3.9, "upper_mark_eV": -0.2}, "Au 5d": {"electrons_per_atom": 9.4, "centre_eV": -5.06, "lower_mark_eV": -5.2, "upper_mark_eV": -4.4}, "Ga 4s": {"electrons_per_atom": 1.2, "centre_eV": -6.61, "lower_mark_eV": -7.2, "upper_mark_eV": -4.3}, "Ga 4p": {"electrons_per_atom": 2.5, "centre_eV": -2.17, "lower_mark_eV": -3.4, "upper_mark_eV": -0.7}}, "states_at_the_fermi_level_per_eV_per_atom": 0.93, "mean_states_per_eV_per_atom_in_ranges_from_the_fermi_level": {"−1.5 to 0 eV": 1.19, "−0.3 to 0 eV": 1.21, "0 to 0.3 eV": 0.45, "0 to 1.5 eV": 0.94}, "shares_at_the_fermi_level_percent": {"Zr 4d": 86, "Ga 4p": 2, "Au 5d": 1, "the rest": 10}, "states_at_the_fermi_level_per_eV_per_atom_of_its_element": {"Zr 4d": 1.07, "Au 5d": 0.084, "Ga 4s": 0.032, "Ga 4p": 0.14}}, "ground_state": {"method": "r²SCAN", "program": "our DFT code", "energy_above_hull_meV_per_atom": 19, "magnetic_order": "none"}, "notes_on_the_results": {"notes": ["Within 1.5 eV of the Fermi level the density of states, per eV and atom and averaged over about 0.1 eV, is highest (1.71) at +0.85 eV. It stays above half of that from +0.63 to +1.33 eV. Within 1.5 eV of the Fermi level it is lowest (0.35) at +0.25 eV."]}, "run_times": {"this_property": ["Our DFT code, r²SCAN single point with density of states (8 atoms, 7×7×7 k-mesh, 12×12×12 k-mesh for the density of states): 28 s on 4 vCPUs (AMD EPYC)."]}}